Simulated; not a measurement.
{"material": "P6₃/mmc La(0001) on R-3 ZnSnF₆(01-12)", "family": "metals on semiconductors and insulators", "design": {"substrate": "ZnSnF6", "film": "La", "fit": 1}, "method": "One abrupt interface between two stoichiometric slabs in vacuum, at 0 K, with the film strained to the substrate. Indices are on the axes of each space group's standard setting. Each crystal was relaxed beforehand in r²SCAN+rVV10 in VASP. The learned potential PET-MAD ranked its faces and endings, and with D3 chose the arrangement, and but for magnetic metals and some other magnets set the film's thinning and inner displacements and each slab's far face, which DFT holds as they are. r²SCAN+rVV10 in our DFT code (PAW, 480 eV, dipole correction) relaxed up to 6 Å on each side of the interface, and the same atoms of each slab alone, for up to three pairs of endings. The values are those of the pair with the highest work of separation less the cost of its two cuts, which is the potential's less what the bare slabs gain in DFT. Band edges are those of the unstrained bulk crystals in HSE06, plus any spin–orbit shift from r²SCAN in VASP, lined up by the atoms' potentials in each slab's middle, and followed to the interface along any field there.", "check_against_measurements": {"summary": "The barriers were compared with published measurements on 249 pairs, whatever face was measured and with a pair's two barriers related by its measured gap, and were 0.45 eV off for electrons and 0.53 for holes (root mean square), with the largest misses on wide gaps. Their differences between two substrates under one metal beat predicting none, though for electrons only narrowly without the gaps of over 5 eV, but those between two metals on one substrate didn't: they were 0.44 eV off against 0.38, though 70% of those measured at 0.2 eV or more had the right sign. The works were compared with those of 62 pairs, mostly from liquid drops on ceramics or glass and then raised by 28% (the median by which the solid metals' calculated surface energies exceed their liquids' measured surface tensions), and were 0.76 J/m² too high on average, most of all on nitrides, SiC and diamond, and their differences were worse than predicting none (1.04 against 0.54 J/m²). The dipole is unchecked. Where two metals' barriers were calculated to differ by 0.65 eV or more, the measured difference was typically a third of that, so a ranking of metals is the calculation's, and may not hold in real contacts. The 25 electron barriers that were calculated at 0.6 eV or less, with 1.5 eV or more for holes, were 0.5 eV too low on average. About a fifth of the library was added after this comparison: most of its magnets, ordered alloys and semimetals, every crystal of over 24 atoms, and those with Pr, Nd or a noble gas. Eleven electron barriers with those metals, seven of them Cr's, were then 0.77 eV off, or 0.43 without Cr on BN, which was 2.2 eV too low. Three more were stopped unfinished.", "properties": {"electron barrier": {"bar": "missed, with an error in a change of substrate of 0.63 eV, against a bar of 0.40 and 1.31 for predicting no change", "least_change_taken_as_resolved": "0.65 eV"}, "hole barrier": {"bar": "missed, with an error in a change of substrate of 0.80 eV, against a bar of 0.40 and 1.71 for predicting no change", "least_change_taken_as_resolved": "0.8 eV"}}, "failed": {"a barrier's change between two metals on one substrate": "an error of 0.44 eV, against a bar of 0.40 and 0.38 for predicting no change", "work of separation": "an error in a change of 1.04 J/m², against a bar of 0.45 and 0.54 for predicting no change"}}, "known_limit": "Against measurements of liquid metals on crystals with a gap, this method's works of separation did worse than predicting no change. They are those of ideal, clean faces, and can be many times the measured ones, above all on diamond, SiC and nitrides. Our DFT code often warns that a k-mesh, which is shifted off Γ, lacks the crystal's symmetry. For 107 bulk crystals with that warning, the HSE06 gaps were within 0.1 eV of VASP's. Its effect on the slabs is untested.", "warnings": ["Nothing tests how far the two crystals would react in time, or whether this interface could be grown. Other faces, endings or oxygen contents can give very different values."], "caution": "Some of these results are doubtful; see the notes after them.", "substrate": {"formula": "ZnSnF6", "space_group": "R-3", "lattice_lengths_A": [5.0, 5.0, 13.991], "face": "(01-12)", "cells_in_the_ending": 1, "outer_planes_before_relaxing": "F, F₂ at 1.3 Å, ZnSn at 1.8 Å, F₂ at 2.4 Å (the cut goes through a plane of F₂, and leaves it partly filled, with F)", "on_the_relaxed_bare_face": "each element's outermost atom lies at a depth of 0.0 Å for F, 1.7 Å for Sn and 2.0 Å for Zn", "hse06_gap_eV": 6.33, "r2scan_rvv10_gap_without_spin_orbit_coupling_eV": 4.55, "spin_orbit_coupling_included": true, "bare_ionisation_energy_eV": 11.96, "bare_electron_affinity_eV": 5.64}, "film": {"formula": "La", "space_group": "P6_3/mmc", "lattice_lengths_A": [3.75, 3.75, 11.956], "face": "(0001)", "cells_in_the_ending": 1, "outer_planes_before_relaxing": "La, La at 3.0 Å", "note": "The lattice lengths are the unstrained crystal's, and the bare levels the strained film's.", "bare_work_function_eV": 3.37}, "fit": "9 cells of La(0001) on 4 of ZnSnF₆(01-12), with [2-1-10] along [01-1-1], in 109.7 Å² and 196 atoms; the film is strained by +2.6% and −2.5% in the plane and −0.1% along its normal", "values": {"electron_barrier_eV": 0.16, "hole_barrier_eV": 6.16, "work_of_separation_J_per_m2": 6.61, "shortest_distance_across_A": 2.21, "interface_dipole_eV": -2.44}, "standard_errors": {"electron_barrier_eV": 0.2, "hole_barrier_eV": 0.2, "interface_dipole_eV": 0.2}, "definitions": {"electron_barrier_eV": "The substrate's conduction edge less the Fermi level.", "hole_barrier_eV": "The Fermi level less the substrate's valence edge.", "work_of_separation_J_per_m2": "The energy to part the interface into two relaxed slabs, with the film still strained.", "shortest_distance_across_A": "The shortest distance between an atom of the substrate and one of the film.", "interface_dipole_eV": "How far joining raises the film's levels against the substrate's, from where a common vacuum level puts them.", "standard_errors": "Rough allowances for tied endings, a field in a slab, charge in r²SCAN's bands or a semimetal's gap on the k-mesh. They aren't statistical, and leave out the method's own error."}, "search": ["the learned potential PET-MAD, with D3's dispersion, relaxed 32 placings, and has a work of separation of 4.07 J/m² for this one", "ZnSnF₆ ends, before relaxing and in one cell of its face, in F, F₂ at 1.3 Å, ZnSn at 1.8 Å, F₂ at 2.4 Å (the cut goes through a plane of F₂, and leaves it partly filled, with F)", "La ends, before relaxing and in one cell of its face, in La, La at 3.0 Å"], "other_endings": [], "bonding": "shortest distance across 2.21 Å (La–F, the film's atom first); contacts within 1.17 times their covalent radii and 0.7 Å of both atoms' shortest: La–F 55.6 per nm² at 2.21–2.97 Å, La–Zn 0.9 per nm² at 3.03 Å", "structure": {"cell_A": [[0.0, 10.97, 0.0], [-10.0, -5.485, 0.0], [0.0, 0.0, 43.2]], "symbols": "F F F Zn Sn F F F F F F Zn Sn F F F F F F Zn Sn F F F F F F Zn Sn F F F F F F Zn Sn F F F F F F Zn Sn F F F F F F Zn Sn F F F F F F Zn Sn F F F F F F Zn Sn F F F F F F Zn Sn F F F F F F Zn Sn F F F F F F Zn Sn F F F F F F Zn Sn F F F F F F Zn Sn F F F F F F Zn Sn F F F F F F Zn Sn F F F F F F Zn Sn F F F F F F Zn Sn F F F F F F Zn Sn F F F F F F Zn Sn F F F La La La La La La La La La La La La La La La La La La La La La La La La La La La La La La La La La La La La", "substrate_atoms": 160, "positions_from_the_learned_potential_A": [[-1.79, 4.76, 7.32], [-3.51, 2.9, 8.57], [-4.15, 0.16, 8.62], [-9.99, -3.68, 9.26], [-2.52, 4.57, 9.06], [-0.96, 3.46, 9.64], [-1.63, 0.79, 9.65], [-3.17, 4.37, 10.93], [-4.21, 1.62, 11.07], [-0.87, 5.19, 12.31], [-1.59, 2.42, 12.31], [-2.5, 4.13, 12.86], [-0.0, 1.39, 12.86], [-3.39, 0.37, 13.41], [-4.13, 3.08, 13.41], [-0.74, 1.16, 14.69], [-1.76, 3.89, 14.72], [-3.37, 1.98, 16.0], [-4.11, 4.69, 16.0], [-0.0, 0.93, 16.55], [-2.5, 3.67, 16.55], [-0.89, 2.65, 17.09], [-1.63, 5.36, 17.09], [-3.24, 3.44, 18.37], [-4.26, 0.69, 18.41], [-0.87, 4.26, 19.68], [-1.61, 1.48, 19.69], [-2.5, 3.18, 20.16], [-0.0, 0.45, 20.19], [-3.63, 4.73, 21.06], [-4.22, 2.18, 20.94], [-0.72, 0.08, 22.06], [-1.83, 2.91, 22.04], [-5.33, -0.22, 24.79], [-4.58, 2.29, 23.8], [-6.28, -1.29, 23.42], [-3.44, 0.56, 24.13], [-1.39, 0.03, 26.31], [-2.98, 3.56, 26.08], [-3.86, 1.2, 26.15], [-1.79, -0.73, 7.32], [-3.51, 8.38, 8.57], [-4.15, 5.64, 8.62], [-9.99, 1.8, 9.26], [-2.52, -0.91, 9.06], [-0.96, 8.94, 9.64], [-1.63, 6.27, 9.65], [-3.17, -1.11, 10.93], [-4.21, 7.1, 11.07], [-0.87, -0.29, 12.31], [-1.59, 7.91, 12.31], [-2.5, -1.35, 12.86], [-0.0, 6.87, 12.86], [-3.39, 5.86, 13.41], [-4.13, 8.57, 13.41], [-0.74, 6.65, 14.69], [-1.76, 9.38, 14.72], [-3.37, 7.46, 16.0], [-4.11, -0.8, 16.0], [-0.0, 6.41, 16.55], [-2.5, 9.15, 16.55], [-0.89, 8.14, 17.09], [-1.63, -0.12, 17.09], [-3.24, 8.93, 18.37], [-4.26, 6.17, 18.41], [-0.87, 9.74, 19.68], [-1.61, 6.97, 19.69], [-2.5, 8.73, 20.11], [-9.99, 0.48, 20.17], [-3.42, -0.57, 20.84], [-4.01, 7.54, 20.89], [-0.72, 5.66, 22.04], [-1.82, 8.48, 22.04], [-4.6, 4.77, 24.27], [-4.41, -2.12, 23.31], [-4.84, 3.82, 22.56], [-3.09, 7.28, 23.35], [-0.79, 4.46, 24.69], [-2.02, 8.74, 24.61], [-3.81, 7.36, 26.05], [-6.79, -0.73, 7.32], [-8.51, -2.59, 8.57], [-9.15, 5.64, 8.62], [-4.99, 7.29, 9.26], [-7.52, -0.91, 9.06], [-5.96, -2.03, 9.64], [-6.63, 6.27, 9.65], [-8.17, -1.11, 10.93], [-9.21, -3.87, 11.07], [-5.87, -0.29, 12.31], [-6.59, -3.06, 12.31], [-7.5, -1.35, 12.86], [-5.0, 6.87, 12.86], [-8.39, 5.86, 13.41], [-9.13, -2.4, 13.41], [-5.74, 6.65, 14.69], [-6.76, -1.59, 14.72], [-8.37, -3.51, 16.0], [-9.11, -0.8, 16.0], [-5.0, 6.41, 16.55], [-7.5, -1.82, 16.55], [-5.89, -2.83, 17.09], [-6.63, -0.12, 17.09], [-8.24, -2.04, 18.37], [-9.26, -4.8, 18.41], [-5.87, -1.23, 19.68], [-6.61, 6.97, 19.69], [-7.52, -2.27, 20.15], [-5.02, 5.95, 20.14], [-8.52, -0.65, 20.9], [-9.1, -3.42, 20.97], [-5.64, 5.77, 22.03], [-6.91, -2.59, 22.1], [-9.37, 5.08, 24.3], [-9.24, -2.89, 23.65], [-0.58, 9.5, 23.27], [-7.66, 6.66, 23.36], [-6.64, 5.64, 25.99], [-6.89, -2.68, 24.88], [-9.99, -3.35, 26.28], [-6.79, 4.76, 7.32], [-8.51, 2.9, 8.57], [-9.15, 0.16, 8.62], [-4.99, 1.8, 9.26], [-7.52, 4.57, 9.06], [-5.96, 3.46, 9.64], [-6.63, 0.79, 9.65], [-8.17, 4.37, 10.93], [-9.21, 1.62, 11.07], [-5.87, 5.19, 12.31], [-6.59, 2.42, 12.31], [-7.5, 4.13, 12.86], [-5.0, 1.39, 12.86], [-8.39, 0.37, 13.41], [-9.13, 3.08, 13.41], [-5.74, 1.16, 14.69], [-6.76, 3.89, 14.72], [-8.37, 1.98, 16.0], [-9.11, 4.69, 16.0], [-5.0, 0.93, 16.55], [-7.5, 3.67, 16.55], [-5.89, 2.65, 17.09], [-6.63, 5.36, 17.09], [-8.24, 3.44, 18.37], [-9.26, 0.69, 18.41], [-5.87, 4.26, 19.68], [-6.61, 1.48, 19.69], [-7.5, 3.21, 20.16], [-5.0, 0.46, 20.19], [-8.4, 4.92, 20.87], [-9.05, 2.1, 20.87], [-5.73, 0.19, 22.07], [-6.62, 3.19, 22.02], [-8.08, -0.38, 23.78], [-9.58, 2.36, 23.6], [-0.38, 3.89, 22.83], [-7.59, 1.86, 23.97], [-7.33, 0.7, 26.21], [-7.93, 3.3, 25.98], [-9.82, 0.78, 26.16], [-0.25, 9.23, 35.88], [-9.15, 1.91, 33.12], [-1.04, 7.3, 30.07], [-8.78, 1.94, 28.05], [-0.25, 1.92, 35.88], [-9.15, 5.56, 33.12], [-0.63, -0.13, 30.29], [-8.98, 5.44, 26.71], [-0.25, 5.58, 35.88], [-9.15, -1.75, 33.12], [-0.81, 4.08, 30.04], [-8.7, -1.42, 26.13], [-3.58, 0.09, 35.88], [-2.49, 9.22, 33.12], [-3.98, -1.7, 30.23], [-2.49, 9.12, 27.27], [-3.58, 3.75, 35.88], [-2.49, 1.91, 33.12], [-4.54, 2.07, 30.08], [-2.02, 2.02, 27.86], [-3.58, 7.41, 35.88], [-2.49, 5.56, 33.12], [-4.13, 5.35, 29.85], [-2.11, 5.68, 26.38], [-6.92, 1.92, 35.88], [-5.82, 0.08, 33.12], [-7.48, -0.32, 30.11], [-5.49, 0.06, 27.77], [-6.92, 5.58, 35.88], [-5.82, 3.73, 33.12], [-7.4, 3.93, 30.04], [-5.4, 3.59, 26.3], [-6.92, -1.74, 35.88], [-5.82, 7.39, 33.12], [-7.85, -3.54, 29.88], [-5.7, 7.28, 27.69]], "relaxed_positions_A": [[-1.79, 4.76, 7.32], [-3.51, 2.9, 8.57], [-4.15, 0.16, 8.62], [-9.99, -3.68, 9.26], [-2.52, 4.57, 9.06], [-0.96, 3.46, 9.64], [-1.63, 0.79, 9.65], [-3.17, 4.37, 10.93], [-4.21, 1.62, 11.07], [-0.87, 5.19, 12.31], [-1.59, 2.42, 12.31], [-2.5, 4.13, 12.86], [0.0, 1.39, 12.86], [-3.39, 0.37, 13.41], [-4.13, 3.08, 13.41], [-0.74, 1.16, 14.69], [-1.76, 3.89, 14.72], [-3.37, 1.98, 16.0], [-4.11, 4.69, 16.0], [0.0, 0.93, 16.55], [-2.5, 3.67, 16.55], [-0.89, 2.65, 17.09], [-1.63, 5.36, 17.09], [-3.24, 3.44, 18.37], [-4.26, 0.69, 18.41], [-0.87, 4.26, 19.68], [-1.61, 1.48, 19.69], [-2.5, 3.18, 20.15], [-0.0, 0.45, 20.23], [-2.0, 3.17, 21.99], [-4.17, 2.2, 20.71], [-0.83, 0.21, 22.06], [-0.99, 1.86, 24.45], [-5.6, 1.94, 24.48], [-3.05, 3.91, 24.36], [-4.81, -3.0, 22.95], [-2.76, 0.87, 23.47], [-4.0, -0.13, 28.31], [-2.83, 4.06, 27.11], [-5.09, 2.31, 27.73], [-1.79, -0.73, 7.32], [-3.51, 8.38, 8.57], [-4.15, 5.64, 8.62], [-9.99, 1.8, 9.26], [-2.52, -0.91, 9.06], [-0.96, 8.94, 9.64], [-1.63, 6.27, 9.65], [-3.17, -1.11, 10.93], [-4.21, 7.1, 11.07], [-0.87, -0.29, 12.31], [-1.59, 7.91, 12.31], [-2.5, -1.35, 12.86], [0.0, 6.87, 12.86], [-3.39, 5.86, 13.41], [-4.13, 8.57, 13.41], [-0.74, 6.65, 14.69], [-1.76, 9.38, 14.72], [-3.37, 7.46, 16.0], [-4.11, -0.8, 16.0], [0.0, 6.41, 16.55], [-2.5, 9.15, 16.55], [-0.89, 8.14, 17.09], [-1.63, -0.12, 17.09], [-3.24, 8.93, 18.37], [-4.26, 6.17, 18.41], [-0.87, 9.74, 19.68], [-1.61, 6.97, 19.69], [-2.5, 8.72, 20.23], [-10.02, 0.47, 20.23], [-3.38, -0.43, 20.86], [-4.18, 8.14, 21.1], [-0.87, 5.72, 22.04], [-1.43, 8.37, 21.8], [-4.23, 5.64, 28.43], [-3.28, 1.67, 25.95], [-4.5, 6.77, 25.05], [-3.17, 9.17, 24.94], [-0.86, 4.84, 25.42], [-0.34, 8.0, 26.42], [-3.75, 8.22, 28.28], [-6.79, -0.73, 7.32], [-8.51, -2.59, 8.57], [-9.15, 5.64, 8.62], [-4.99, 7.29, 9.26], [-7.52, -0.91, 9.06], [-5.96, -2.03, 9.64], [-6.63, 6.27, 9.65], [-8.17, -1.11, 10.93], [-9.21, -3.87, 11.07], [-5.87, -0.29, 12.31], [-6.59, -3.06, 12.31], [-7.5, -1.35, 12.86], [-5.0, 6.87, 12.86], [-8.39, 5.86, 13.41], [-9.13, -2.4, 13.41], [-5.74, 6.65, 14.69], [-6.76, -1.59, 14.72], [-8.37, -3.51, 16.0], [-9.11, -0.8, 16.0], [-5.0, 6.41, 16.55], [-7.5, -1.82, 16.55], [-5.89, -2.83, 17.09], [-6.63, -0.12, 17.09], [-8.24, -2.04, 18.37], [-9.26, -4.8, 18.41], [-5.87, -1.23, 19.68], [-6.61, 6.97, 19.69], [-7.47, -2.35, 20.25], [-4.88, 5.91, 20.36], [-8.45, -0.59, 20.81], [-9.14, -3.36, 20.84], [-7.4, 2.66, 26.23], [-6.77, -2.12, 22.14], [-10.62, 5.69, 26.55], [-9.51, -1.61, 23.28], [-1.14, 9.2, 23.44], [-6.44, 5.78, 23.63], [-6.75, 4.92, 27.42], [-6.18, -1.99, 26.41], [-8.63, -3.53, 26.27], [-6.79, 4.76, 7.32], [-8.51, 2.9, 8.57], [-9.15, 0.16, 8.62], [-4.99, 1.8, 9.26], [-7.52, 4.57, 9.06], [-5.96, 3.46, 9.64], [-6.63, 0.79, 9.65], [-8.17, 4.37, 10.93], [-9.21, 1.62, 11.07], [-5.87, 5.19, 12.31], [-6.59, 2.42, 12.31], [-7.5, 4.13, 12.86], [-5.0, 1.39, 12.86], [-8.39, 0.37, 13.41], [-9.13, 3.08, 13.41], [-5.74, 1.16, 14.69], [-6.76, 3.89, 14.72], [-8.37, 1.98, 16.0], [-9.11, 4.69, 16.0], [-5.0, 0.93, 16.55], [-7.5, 3.67, 16.55], [-5.89, 2.65, 17.09], [-6.63, 5.36, 17.09], [-8.24, 3.44, 18.37], [-9.26, 0.69, 18.41], [-5.87, 4.26, 19.68], [-6.61, 1.48, 19.69], [-7.44, 3.27, 20.18], [-5.02, 0.47, 20.18], [-8.47, 4.87, 20.84], [-9.0, 2.07, 20.87], [-5.77, 0.43, 22.02], [-6.69, 2.96, 22.01], [-6.27, -0.49, 24.29], [-9.22, 3.55, 23.85], [-1.38, 4.33, 23.41], [-7.38, 1.43, 23.16], [-7.86, -0.11, 26.31], [-9.15, 3.87, 28.15], [-10.31, -0.8, 27.95], [0.02, 9.42, 36.62], [-8.89, 2.09, 33.85], [-0.71, 7.65, 31.05], [-8.83, 1.32, 27.86], [0.02, 2.1, 36.62], [-8.89, 5.74, 33.85], [-0.9, 0.82, 31.02], [-8.61, 4.68, 25.76], [0.02, 5.76, 36.62], [-8.89, -1.57, 33.85], [-0.57, 4.27, 30.4], [-7.7, -2.27, 24.36], [-3.32, 0.27, 36.62], [-2.22, 9.4, 33.85], [-4.27, -1.65, 30.61], [-1.77, 9.73, 28.01], [-3.32, 3.93, 36.62], [-2.22, 2.09, 33.85], [-4.16, 1.83, 29.97], [-1.03, 2.61, 26.67], [-3.32, 7.59, 36.62], [-2.22, 5.74, 33.85], [-4.11, 5.66, 30.81], [-2.18, 6.36, 26.96], [-6.65, 2.1, 36.62], [-5.55, 0.26, 33.85], [-7.48, 0.68, 31.2], [-5.4, 0.25, 26.37], [-6.65, 5.76, 36.62], [-5.55, 3.92, 33.85], [-7.71, 4.31, 30.16], [-4.86, 3.82, 25.82], [-6.65, -1.55, 36.62], [-5.55, 7.57, 33.85], [-7.34, -3.25, 31.12], [-5.99, 7.14, 27.76]], "largest_force_eV_per_A": 0.262}, "notes_on_the_results": {"warnings": ["ZnSnF₆'s bare levels, and so the dipole, are those of its partly filled plane, and may be far from a real surface's. So may the line-up, where the crystals hardly bond.", "The Fermi level has reached r²SCAN's own conduction band, whose carriers hold it back, so the barriers are less sure. The edges are read just behind the relaxed atoms.", "The joined cell has rearranged, moving an atom of F in ZnSnF₆ by 5.4 Å and an atom of La in La by 3.6 Å, and another search could end elsewhere.", "The crystals have begun to react or mix, and the values include that. These atoms have lost at least half of their shortest bonds to their own crystal, and are bonded to the other: 10 F of ZnSnF₆ (from Zn to La), 12 F of ZnSnF₆ (from Sn to La), 2 Zn of ZnSnF₆ (from F to La) and 3 Sn of ZnSnF₆ (from F to La).", "In the joined cell, through much of the slab of La, some distances between neighbours have changed by about 0.6 Å beyond any strain, so it may no longer have the structure that is named.", "Relaxation hadn't settled in the joined cell (0.26 eV/Å)."]}, "run_times": ["structure search with the learned potential PET-MAD and D3 (196 atoms): 839 s on 16 vCPUs (AMD EPYC).", "r²SCAN+rVV10 potentials and edges of a bulk crystal in our DFT code (8 atoms): 4 s on 16 vCPUs (AMD EPYC).", "HSE06 band edges of a bulk crystal in our DFT code (8 atoms): 13 s on 16 vCPUs (AMD EPYC).", "r²SCAN+rVV10 relaxation of a slab in our DFT code, 4 runs (160 to 196 atoms): 117 to 2,509 s each on 16 vCPUs (AMD EPYC, Intel Xeon).", "r²SCAN+rVV10 single point of a slab in our DFT code (196 atoms): 375 s on 60 vCPUs (AMD EPYC).", "r²SCAN+rVV10 single point of a slab in our DFT code (160 atoms): 297 s on 16 vCPUs (Intel Xeon).", "r²SCAN+rVV10 relaxation of a slab in our DFT code (36 atoms): 366 s on 16 vCPUs (AMD EPYC).", "r²SCAN+rVV10 single point of a slab in our DFT code (36 atoms): 129 s on 16 vCPUs (AMD EPYC)."]}